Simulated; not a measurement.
{"material": "Fm-3m Al(111) on P2₁/c Ba₂Bi₂O₅(100)", "family": "metals on semiconductors and insulators", "design": {"substrate": "Ba2Bi2O5", "film": "Al", "fit": 1}, "method": "One abrupt interface between two stoichiometric slabs in vacuum, at 0 K, with the film strained to the substrate. Indices are on the axes of each space group's standard setting. Each crystal was relaxed beforehand in r²SCAN+rVV10 in VASP. The learned potential PET-MAD ranked its faces and endings, and with D3 chose the arrangement, and but for magnetic metals and some other magnets set the film's thinning and inner displacements and each slab's far face, which DFT holds as they are. r²SCAN+rVV10 in our DFT code (PAW, 480 eV, dipole correction) relaxed up to 6 Å on each side of the interface, and the same atoms of each slab alone, for up to three pairs of endings. The values are those of the pair with the highest work of separation less the cost of its two cuts, which is the potential's less what the bare slabs gain in DFT. Band edges are those of the unstrained bulk crystals in HSE06, plus any spin–orbit shift from r²SCAN in VASP, lined up by the atoms' potentials in each slab's middle, and followed to the interface along any field there.", "check_against_measurements": {"summary": "The barriers were compared with published measurements on 249 pairs, whatever face was measured and with a pair's two barriers related by its measured gap, and were 0.45 eV off for electrons and 0.53 for holes (root mean square), with the largest misses on wide gaps. Their differences between two substrates under one metal beat predicting none, though for electrons only narrowly without the gaps of over 5 eV, but those between two metals on one substrate didn't: they were 0.44 eV off against 0.38, though 70% of those measured at 0.2 eV or more had the right sign. The works were compared with those of 62 pairs, mostly from liquid drops on ceramics or glass and then raised by 28% (the median by which the solid metals' calculated surface energies exceed their liquids' measured surface tensions), and were 0.76 J/m² too high on average, most of all on nitrides, SiC and diamond, and their differences were worse than predicting none (1.04 against 0.54 J/m²). The dipole is unchecked. Where two metals' barriers were calculated to differ by 0.65 eV or more, the measured difference was typically a third of that, so a ranking of metals is the calculation's, and may not hold in real contacts. The 25 electron barriers that were calculated at 0.6 eV or less, with 1.5 eV or more for holes, were 0.5 eV too low on average. About a fifth of the library was added after this comparison: most of its magnets, ordered alloys and semimetals, every crystal of over 24 atoms, and those with Pr, Nd or a noble gas. Eleven electron barriers with those metals, seven of them Cr's, were then 0.77 eV off, or 0.43 without Cr on BN, which was 2.2 eV too low. Three more were stopped unfinished.", "properties": {"electron barrier": {"bar": "missed, with an error in a change of substrate of 0.63 eV, against a bar of 0.40 and 1.31 for predicting no change", "least_change_taken_as_resolved": "0.65 eV"}, "hole barrier": {"bar": "missed, with an error in a change of substrate of 0.80 eV, against a bar of 0.40 and 1.71 for predicting no change", "least_change_taken_as_resolved": "0.8 eV"}}, "failed": {"a barrier's change between two metals on one substrate": "an error of 0.44 eV, against a bar of 0.40 and 0.38 for predicting no change", "work of separation": "an error in a change of 1.04 J/m², against a bar of 0.45 and 0.54 for predicting no change"}}, "known_limit": "Against measurements of liquid metals on crystals with a gap, this method's works of separation did worse than predicting no change. They are those of ideal, clean faces, and can be many times the measured ones, above all on diamond, SiC and nitrides.", "warnings": ["Nothing tests how far the two crystals would react in time, or whether this interface could be grown. Other faces, endings or oxygen contents can give very different values."], "caution": "Some of these results are doubtful; see the notes after them.", "substrate": {"formula": "Ba2Bi2O5", "space_group": "P2_1/c", "lattice_lengths_A": [7.339, 7.543, 6.07], "face": "(100)", "cells_in_the_ending": 1, "outer_planes_before_relaxing": "O, Bi₂ at 0.9 Å, O₄ at 2.2 Å, Ba₂ at 2.6 Å (the cut goes through a plane of O₂, and leaves it partly filled, with O)", "on_the_relaxed_bare_face": "each element's outermost atom lies at a depth of 0.0 Å for O, 0.4 Å for Bi and 2.2 Å for Ba", "hse06_gap_eV": 2.73, "r2scan_rvv10_gap_without_spin_orbit_coupling_eV": 2.18, "spin_orbit_coupling_included": true, "bare_ionisation_energy_eV": 5.42, "bare_electron_affinity_eV": 2.7}, "film": {"formula": "Al", "space_group": "Fm-3m", "lattice_lengths_A": [3.978, 3.978, 3.978], "face": "(111)", "cells_in_the_ending": 1, "outer_planes_before_relaxing": "Al, Al at 2.3 Å", "note": "The lattice lengths are the unstrained crystal's, and the bare levels the strained film's.", "bare_work_function_eV": 4.06}, "fit": "14 cells of Al(111) on 2 of Ba₂Bi₂O₅(100), with [1-43] along [01-1], in 91.6 Å² and 192 atoms; the film is strained by +0.2% and −4.7% in the plane and +2.0% along its normal", "values": {"electron_barrier_eV": 0.45, "hole_barrier_eV": 2.28, "work_of_separation_J_per_m2": 1.14, "shortest_distance_across_A": 1.83, "interface_dipole_eV": 0.92}, "standard_errors": {}, "definitions": {"electron_barrier_eV": "The substrate's conduction edge less the Fermi level.", "hole_barrier_eV": "The Fermi level less the substrate's valence edge.", "work_of_separation_J_per_m2": "The energy to part the interface into two relaxed slabs, with the film still strained.", "shortest_distance_across_A": "The shortest distance between an atom of the substrate and one of the film.", "interface_dipole_eV": "How far joining raises the film's levels against the substrate's, from where a common vacuum level puts them."}, "search": ["the learned potential PET-MAD, with D3's dispersion, relaxed 32 placings, and has a work of separation of 1.29 J/m² for this one", "Ba₂Bi₂O₅ ends, before relaxing and in one cell of its face, in O, Bi₂ at 0.9 Å, O₄ at 2.2 Å, Ba₂ at 2.6 Å (the cut goes through a plane of O₂, and leaves it partly filled, with O)"], "other_endings": [], "bonding": "shortest distance across 1.83 Å (Al–O, the film's atom first); contacts within 1.17 times their covalent radii and 0.7 Å of both atoms' shortest: Al–O 6.6 per nm² at 1.83–1.87 Å, Al–Bi 3.3 per nm² at 2.88–3.10 Å", "structure": {"cell_A": [[6.07, 7.543, 0.0], [-6.07, 7.543, 0.0], [0.0, 0.0, 48.0]], "symbols": "O Bi Bi O O O O Ba Ba Ba Ba O O O O Bi Bi O O Bi Bi O O O O Ba Ba Ba Ba O O O O Bi Bi O O Bi Bi O O O O Ba Ba Ba Ba O O O O Bi Bi O O Bi Bi O O O O Ba Ba Ba Ba O O O O Bi Bi O O Bi Bi O O O O Ba Ba Ba Ba O O O O Bi Bi O O Bi Bi O O O O Ba Ba Ba Ba O O O O Bi Bi O Al Al Al Al Al Al Al Al Al Al Al Al Al Al Al Al Al Al Al Al Al Al Al Al Al Al Al Al Al Al Al Al Al Al Al Al Al Al Al Al Al Al Al Al Al Al Al Al Al Al Al Al Al Al Al Al Al Al Al Al Al Al Al Al Al Al Al Al Al Al Al Al Al Al Al Al Al Al Al Al Al Al Al Al", "substrate_atoms": 108, "positions_from_the_learned_potential_A": [[-4.27, 7.07, 6.5], [0.98, 4.94, 7.06], [3.83, 6.72, 6.91], [-2.18, 8.21, 8.33], [0.86, 3.2, 8.34], [2.83, 5.27, 8.17], [-0.32, 13.37, 8.42], [-4.97, 8.24, 8.7], [-1.82, 10.71, 8.83], [4.25, 6.97, 10.65], [1.2, 4.37, 10.68], [-3.36, 9.58, 11.1], [-0.34, 9.33, 11.06], [1.42, 6.91, 11.05], [-1.67, 11.99, 11.11], [-1.52, 10.39, 12.41], [-4.56, 8.47, 12.41], [-2.7, 7.54, 13.33], [0.33, 3.77, 13.33], [2.19, 4.69, 14.25], [5.22, 6.62, 14.25], [-0.73, 8.21, 15.57], [2.3, 3.11, 15.57], [4.02, 5.54, 15.59], [0.98, 5.77, 15.59], [-3.57, 8.12, 15.98], [-0.54, 10.73, 15.98], [5.59, 6.96, 17.9], [2.56, 4.35, 17.9], [-2.0, 9.54, 18.29], [1.03, 1.77, 18.29], [2.75, 6.88, 18.31], [-0.29, 11.98, 18.31], [-0.17, 10.39, 19.63], [-3.2, 8.47, 19.63], [-1.35, 7.54, 20.55], [1.68, 3.77, 20.55], [3.54, 4.69, 21.46], [0.5, 6.62, 21.46], [-5.3, 8.18, 22.8], [-2.35, 10.65, 22.82], [-0.71, 13.16, 22.85], [2.32, 5.75, 22.82], [-2.27, 8.04, 23.16], [0.79, 3.21, 23.12], [0.93, 6.9, 25.08], [-2.21, 11.84, 25.19], [-0.77, 9.38, 25.76], [-3.74, 9.18, 25.73], [3.92, 6.78, 25.51], [1.17, 4.4, 25.58], [0.7, 2.74, 26.72], [-2.2, 8.26, 26.91], [-1.96, 12.01, 28.68], [1.8, 7.07, 6.5], [0.98, 12.48, 7.06], [-2.24, 6.72, 6.91], [3.89, 8.21, 8.33], [0.86, 10.75, 8.34], [-3.24, 5.27, 8.17], [-0.32, 5.82, 8.42], [1.1, 8.24, 8.7], [-1.82, 3.17, 8.83], [-1.82, 6.97, 10.65], [1.2, 11.91, 10.68], [2.71, 9.58, 11.1], [-0.34, 1.79, 11.06], [-4.65, 6.91, 11.05], [-1.67, 4.45, 11.11], [-1.52, 2.85, 12.41], [1.51, 8.47, 12.41], [3.37, 7.54, 13.33], [0.33, 11.31, 13.33], [2.19, 12.24, 14.25], [-0.85, 6.62, 14.25], [5.34, 8.21, 15.57], [2.3, 10.65, 15.57], [-2.05, 5.54, 15.59], [0.98, 13.32, 15.59], [2.5, 8.12, 15.98], [-0.54, 3.19, 15.98], [-0.48, 6.96, 17.9], [2.56, 11.9, 17.9], [4.07, 9.54, 18.29], [1.03, 9.31, 18.29], [-3.32, 6.88, 18.31], [-0.29, 4.44, 18.31], [-0.17, 2.85, 19.63], [2.87, 8.47, 19.63], [4.72, 7.54, 20.55], [1.68, 11.31, 20.55], [-2.53, 4.69, 21.46], [0.5, 14.16, 21.46], [0.6, 8.18, 22.82], [-2.31, 3.08, 22.72], [-0.7, 5.56, 22.83], [-3.74, 5.65, 22.89], [3.82, 8.14, 23.26], [0.75, 10.74, 23.1], [-5.45, 6.93, 25.1], [-2.29, 4.24, 25.03], [-0.57, 2.09, 25.23], [2.12, 9.52, 25.17], [-2.01, 6.74, 25.55], [0.68, 11.99, 25.62], [0.96, 10.26, 26.71], [3.85, 8.0, 27.33], [-3.24, 5.09, 28.73], [1.07, 8.27, 41.5], [2.08, 7.03, 39.13], [2.66, 8.5, 36.79], [1.07, 8.32, 34.45], [2.1, 7.05, 32.08], [2.57, 8.57, 29.9], [1.5, 5.58, 41.5], [2.52, 4.34, 39.13], [3.09, 5.8, 36.79], [1.5, 5.62, 34.45], [2.53, 4.39, 32.08], [3.05, 5.89, 29.33], [-1.97, 12.04, 41.5], [-0.95, 10.8, 39.13], [-0.38, 12.27, 36.79], [-1.97, 12.09, 34.45], [-0.97, 10.87, 32.1], [-0.4, 12.28, 29.72], [-1.53, 9.35, 41.5], [-0.52, 8.11, 39.13], [0.06, 9.57, 36.79], [-1.53, 9.4, 34.45], [-0.51, 8.14, 32.18], [0.04, 9.58, 29.9], [-1.1, 6.65, 41.5], [-0.09, 5.41, 39.13], [0.49, 6.88, 36.79], [-1.1, 6.7, 34.45], [-0.07, 5.47, 32.1], [0.45, 6.91, 29.68], [-0.67, 3.96, 41.5], [0.35, 2.72, 39.13], [0.93, 4.19, 36.79], [-0.66, 4.01, 34.45], [0.35, 2.78, 32.14], [0.9, 4.24, 29.82], [1.94, 2.88, 41.5], [-3.12, 9.18, 39.13], [-2.54, 10.65, 36.79], [1.94, 2.93, 34.45], [-3.13, 9.23, 32.19], [-2.59, 10.65, 29.76], [-3.7, 7.73, 41.5], [-2.69, 6.49, 39.13], [-2.11, 7.96, 36.79], [-3.7, 7.78, 34.45], [-2.69, 6.51, 32.14], [-2.09, 7.99, 30.0], [-3.27, 5.04, 41.5], [-2.25, 3.8, 39.13], [-1.68, 5.26, 36.79], [-3.27, 5.08, 34.45], [-2.25, 3.85, 32.08], [-1.64, 5.28, 29.67], [3.24, 9.89, 41.5], [4.25, 8.65, 39.13], [-1.24, 2.57, 36.79], [3.24, 9.93, 34.45], [4.27, 8.69, 32.11], [-1.22, 2.55, 29.8], [3.67, 7.19, 41.5], [4.68, 5.95, 39.13], [5.26, 7.42, 36.79], [3.67, 7.24, 34.45], [4.67, 6.01, 31.98], [5.37, 7.44, 29.67], [-0.23, 1.27, 41.5], [-5.29, 7.57, 39.13], [-4.71, 9.04, 36.79], [-0.23, 1.31, 34.45], [-5.3, 7.6, 32.13], [-4.65, 9.04, 29.84], [0.2, 13.66, 41.5], [1.22, 12.42, 39.13], [-4.28, 6.34, 36.79], [0.2, 13.71, 34.45], [1.23, 12.47, 32.09], [-4.27, 6.37, 29.65], [0.64, 10.96, 41.5], [1.65, 9.72, 39.13], [2.23, 11.19, 36.79], [0.64, 11.01, 34.45], [1.64, 9.77, 32.19], [2.2, 11.21, 29.79]], "relaxed_positions_A": [[-4.27, 7.07, 6.5], [0.98, 4.94, 7.06], [3.83, 6.72, 6.91], [-2.18, 8.21, 8.33], [0.86, 3.2, 8.34], [2.83, 5.27, 8.17], [-0.32, 13.37, 8.42], [-4.97, 8.24, 8.7], [-1.82, 10.71, 8.83], [4.25, 6.97, 10.65], [1.2, 4.37, 10.68], [-3.36, 9.58, 11.1], [-0.34, 9.33, 11.06], [1.42, 6.91, 11.05], [-1.67, 11.99, 11.11], [-1.52, 10.39, 12.41], [-4.56, 8.47, 12.41], [-2.7, 7.54, 13.33], [0.33, 3.77, 13.33], [2.19, 4.69, 14.25], [5.22, 6.62, 14.25], [-0.73, 8.21, 15.57], [2.3, 3.11, 15.57], [4.02, 5.54, 15.59], [0.98, 5.77, 15.59], [-3.57, 8.12, 15.98], [-0.54, 10.73, 15.98], [5.59, 6.96, 17.9], [2.56, 4.35, 17.9], [-2.0, 9.54, 18.29], [1.03, 1.77, 18.29], [2.75, 6.88, 18.31], [-0.29, 11.98, 18.31], [-0.17, 10.39, 19.63], [-3.2, 8.47, 19.63], [-1.35, 7.54, 20.55], [1.68, 3.77, 20.55], [3.54, 4.69, 21.46], [0.5, 6.62, 21.46], [-5.3, 8.18, 22.77], [-2.36, 10.66, 22.81], [-0.71, 13.15, 22.83], [2.32, 5.76, 22.8], [-2.27, 8.06, 23.19], [0.8, 3.19, 23.13], [0.89, 6.86, 25.07], [-2.19, 11.81, 25.21], [-0.78, 9.39, 25.68], [-3.73, 9.14, 25.64], [4.01, 6.76, 25.53], [1.2, 4.37, 25.56], [0.72, 2.69, 26.7], [-2.19, 8.25, 26.89], [-1.93, 12.08, 28.75], [1.8, 7.07, 6.5], [0.98, 12.48, 7.06], [-2.24, 6.72, 6.91], [3.89, 8.21, 8.33], [0.86, 10.75, 8.34], [-3.24, 5.27, 8.17], [-0.32, 5.82, 8.42], [1.1, 8.24, 8.7], [-1.82, 3.17, 8.83], [-1.82, 6.97, 10.65], [1.2, 11.91, 10.68], [2.71, 9.58, 11.1], [-0.34, 1.79, 11.06], [-4.65, 6.91, 11.05], [-1.67, 4.45, 11.11], [-1.52, 2.85, 12.41], [1.51, 8.47, 12.41], [3.37, 7.54, 13.33], [0.33, 11.31, 13.33], [2.19, 12.24, 14.25], [-0.85, 6.62, 14.25], [5.34, 8.21, 15.57], [2.3, 10.65, 15.57], [-2.05, 5.54, 15.59], [0.98, 13.32, 15.59], [2.5, 8.12, 15.98], [-0.54, 3.19, 15.98], [-0.48, 6.96, 17.9], [2.56, 11.9, 17.9], [4.07, 9.54, 18.29], [1.03, 9.31, 18.29], [-3.32, 6.88, 18.31], [-0.29, 4.44, 18.31], [-0.17, 2.85, 19.63], [2.87, 8.47, 19.63], [4.72, 7.54, 20.55], [1.68, 11.31, 20.55], [-2.53, 4.69, 21.46], [0.5, 14.16, 21.46], [0.57, 8.18, 22.8], [-2.34, 3.09, 22.72], [-0.7, 5.54, 22.81], [-3.75, 5.67, 22.86], [3.83, 8.15, 23.31], [0.76, 10.72, 23.11], [-5.41, 6.89, 25.08], [-2.29, 4.22, 25.06], [-0.59, 2.06, 25.2], [2.14, 9.43, 25.13], [-1.93, 6.73, 25.53], [0.77, 11.94, 25.58], [0.97, 10.19, 26.67], [3.89, 8.02, 27.31], [-3.21, 5.08, 28.78], [1.11, 8.3, 41.53], [2.12, 7.06, 39.17], [2.7, 8.53, 36.83], [1.11, 8.35, 34.49], [2.11, 7.07, 32.04], [2.59, 8.59, 29.88], [1.54, 5.61, 41.53], [2.56, 4.37, 39.17], [3.13, 5.83, 36.83], [1.54, 5.65, 34.49], [2.55, 4.41, 32.09], [3.08, 5.92, 29.43], [-1.92, 12.07, 41.53], [-0.91, 10.83, 39.17], [-0.33, 12.3, 36.83], [-1.92, 12.12, 34.49], [-0.94, 10.89, 32.1], [-0.36, 12.31, 29.71], [-1.49, 9.38, 41.53], [-0.48, 8.14, 39.17], [0.1, 9.61, 36.83], [-1.49, 9.43, 34.49], [-0.48, 8.16, 32.16], [0.05, 9.59, 29.86], [-1.06, 6.68, 41.53], [-0.04, 5.44, 39.17], [0.53, 6.91, 36.83], [-1.06, 6.73, 34.49], [-0.06, 5.49, 32.11], [0.47, 6.95, 29.54], [-0.62, 3.99, 41.53], [0.39, 2.75, 39.17], [0.97, 4.22, 36.83], [-0.62, 4.04, 34.49], [0.37, 2.79, 32.15], [0.92, 4.26, 29.8], [1.98, 2.91, 41.53], [-3.08, 9.22, 39.17], [-2.5, 10.68, 36.83], [1.98, 2.96, 34.49], [-3.11, 9.25, 32.18], [-2.55, 10.65, 29.71], [-3.66, 7.76, 41.53], [-2.65, 6.52, 39.17], [-2.07, 7.99, 36.83], [-3.66, 7.81, 34.49], [-2.68, 6.52, 32.15], [-2.08, 8.0, 29.98], [-3.23, 5.07, 41.53], [-2.21, 3.83, 39.17], [-1.63, 5.3, 36.83], [-3.22, 5.12, 34.49], [-2.24, 3.86, 32.09], [-1.61, 5.31, 29.65], [3.28, 9.92, 41.53], [4.29, 8.68, 39.17], [-1.2, 2.6, 36.83], [3.28, 9.96, 34.49], [4.28, 8.7, 32.13], [-1.2, 2.58, 29.8], [3.71, 7.22, 41.53], [4.73, 5.98, 39.17], [5.3, 7.45, 36.83], [3.71, 7.27, 34.49], [4.69, 6.02, 32.02], [5.38, 7.46, 29.7], [-0.19, 1.3, 41.53], [-5.25, 7.6, 39.17], [-4.67, 9.07, 36.83], [-0.19, 1.34, 34.49], [-5.26, 7.61, 32.1], [-4.64, 9.07, 29.79], [0.24, 13.69, 41.53], [1.26, 12.45, 39.17], [-4.24, 6.37, 36.83], [0.24, 13.74, 34.49], [1.24, 12.48, 32.1], [-4.26, 6.42, 29.53], [0.68, 11.0, 41.53], [1.69, 9.76, 39.17], [2.27, 11.22, 36.83], [0.68, 11.04, 34.49], [1.67, 9.79, 32.19], [2.2, 11.22, 29.77]], "largest_force_eV_per_A": 0.067}, "notes_on_the_results": {"warnings": ["Ba₂Bi₂O₅'s bare levels, and so the dipole, are those of its partly filled plane, and may be far from a real surface's. So may the line-up, where the crystals hardly bond.", "The joined cell has rearranged, moving an atom of O in Ba₂Bi₂O₅ by 1.7 Å, and another search could end elsewhere.", "The crystals have begun to react or mix, and the values include that. These atoms have lost at least half of their shortest bonds to their own crystal, and are bonded to the other: 2 O of Ba₂Bi₂O₅ (from Bi to Al) and 1 Bi of Ba₂Bi₂O₅ (from O to Al)."]}, "run_times": ["structure search with the learned potential PET-MAD and D3 (192 atoms): 480 s on 16 vCPUs (AMD EPYC).", "r²SCAN+rVV10 potentials and edges of a bulk crystal in our DFT code (18 atoms): 12 s on 16 vCPUs (Intel Xeon).", "HSE06 band edges of a bulk crystal in our DFT code (18 atoms): 12 s on 60 vCPUs (AMD EPYC).", "r²SCAN+rVV10 relaxation of a slab in our DFT code, 3 runs (84 to 192 atoms): 23 to 749 s each on 16 vCPUs (AMD EPYC, Intel Xeon).", "r²SCAN+rVV10 single point of a slab in our DFT code, 3 runs (84 to 192 atoms): 33 to 325 s each on 16 vCPUs (AMD EPYC)."]}